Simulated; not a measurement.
{"series": "Wet etching by F⁻, with 6 further water molecules: Si–OSiH₃, with OH or OSiH₃ on the centre", "what_changes": "the number of OSiH₃ groups on the centre", "about": "These values are gathered from the members' own records, and the series may have further members that aren't given here. A pair of members is compared in the methods that have both. The methods disagree on it if two put it in opposite orders, each by more than any stated margin, and it's otherwise too close to tell if one is within that margin. Signs are counted likewise. A percentage is null where the mean size is within the margin. Agreement between methods doesn't show that they're right.", "quantities": [{"quantity": "the free-energy barrier at 25 °C, in kJ/mol, as the largest rise from the separate reactants, their complex or an intermediate", "methods_and_checks": ["Each cluster is a free molecule, whose name gives the bond that breaks after a dash, or as atoms 1 and 2 of its SMILES, and one step's rate isn't a film's etch rate. The functionals' values are def2-TZVPD single points by PySCF 2.15.1, in SMD water unless another continuum is named, on B3LYP-D4's structures, which a learned potential proposed, and with B3LYP-D4's vibrations. Any CCSD(T) is Psi4 1.11's DLPNO, with MP2's correction to the basis limit and ωB97M-V's solvation. The separate reactants are the cluster alone, and the etchant with its waters, each at 1 mol/L but for water, which is pure. Every method's barrier is along the path whose top is the lowest found by ωB97M-V, though it may start from a minimum beside that path, and every method's highest free energy is on that same path, which needn't be the lowest by the other methods. These calculations missed their check against measurements. ωB97M-V's barriers are 13 kJ/mol (17%) off on average for molecules in water, and order 49 of 53 clearly different pairs rightly, but its differences are about as far off as the measured ones are large. Against films' etch rates it's 27 kJ/mol (30%) off for Si, Ge and their compounds, and 44 (54%) too low for metals' oxides. It orders only 24 of 35 clear pairs of films rightly, and wrongly makes nitride faster than silica in dilute HF, and Ge slower than Si in H₂O₂."], "members": [{"member": "Si(OH)₃–OSiH₃", "note": "Associative.", "ωB97M-V": 75.9, "PBE0-D3(BJ)": 70.4, "r²SCAN-D4": 62.8, "ωB97M-V in C-PCM": 62.3}, {"member": "Si(OSiH₃)(OH)₂–OSiH₃", "note": "Associative.", "ωB97M-V": 77.9, "PBE0-D3(BJ)": 72.7, "r²SCAN-D4": 63.7, "LC-ωPBE-D3(BJ)": 88.7, "ωB97M-V in C-PCM": 60.7}]}, {"quantity": "the path's highest free energy above the separate reactants at 25 °C, in kJ/mol", "methods_and_checks": ["Each cluster is a free molecule, whose name gives the bond that breaks after a dash, or as atoms 1 and 2 of its SMILES, and one step's rate isn't a film's etch rate. The functionals' values are def2-TZVPD single points by PySCF 2.15.1, in SMD water unless another continuum is named, on B3LYP-D4's structures, which a learned potential proposed, and with B3LYP-D4's vibrations. Any CCSD(T) is Psi4 1.11's DLPNO, with MP2's correction to the basis limit and ωB97M-V's solvation. The separate reactants are the cluster alone, and the etchant with its waters, each at 1 mol/L but for water, which is pure. Every method's barrier is along the path whose top is the lowest found by ωB97M-V, though it may start from a minimum beside that path, and every method's highest free energy is on that same path, which needn't be the lowest by the other methods. These calculations missed their check against measurements. ωB97M-V's barriers are 13 kJ/mol (17%) off on average for molecules in water, and order 49 of 53 clearly different pairs rightly, but its differences are about as far off as the measured ones are large. Against films' etch rates it's 27 kJ/mol (30%) off for Si, Ge and their compounds, and 44 (54%) too low for metals' oxides. It orders only 24 of 35 clear pairs of films rightly, and wrongly makes nitride faster than silica in dilute HF, and Ge slower than Si in H₂O₂."], "members": [{"member": "Si(OH)₃–OSiH₃", "ωB97M-V": 75.9, "PBE0-D3(BJ)": 70.4, "r²SCAN-D4": 62.8, "ωB97M-V in C-PCM": 62.3}, {"member": "Si(OSiH₃)(OH)₂–OSiH₃", "ωB97M-V": 77.9, "PBE0-D3(BJ)": 72.7, "r²SCAN-D4": 63.7, "LC-ωPBE-D3(BJ)": 88.7, "ωB97M-V in C-PCM": 60.7}]}]}